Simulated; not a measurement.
{"series": "3 layers of H-MoTe₂, stacked as AbA BcB AbA", "what_changes": "the vertical field", "about": "These values are gathered from the members' own records, and the series may have further members that aren't given here. A pair of members is compared in the methods that have both. The methods disagree on it if two put it in opposite orders, each by more than any stated margin, and it's otherwise too close to tell if one is within that margin. Signs are counted likewise. A percentage is null where the mean size is within the margin. Agreement between methods doesn't show that they're right.", "quantities": [{"quantity": "the gap in the stack, in eV", "methods_and_checks": ["Plane-wave PAW DFT in VASP, for free-standing layers with static nuclei, each in its method's own structure. Any values in HSE06 or the RPA are instead single points on the r²SCAN+rVV10 structures. Each layer's type of structure is assumed, and it may never have been made in that form. A stacking's letters are its planes' sites from the bottom, with capitals for the anions and a space between layers. A step is the electrostatic potential in the vacuum above less that below. The response to a field wasn't checked against measurements. The atoms are held."], "members": [{"member": "−2 V/nm", "r²SCAN+rVV10": 0.852, "rev-vdW-DF2": 0.824, "LDA": 0.796, "HSE06": 1.162}, {"member": "−1 V/nm", "r²SCAN+rVV10": 1.006, "rev-vdW-DF2": 0.876, "LDA": 0.836}, {"member": "−0.4 V/nm", "r²SCAN+rVV10": 1.066, "rev-vdW-DF2": 0.892, "LDA": 0.848}, {"member": "0 V/nm", "r²SCAN+rVV10": 1.087, "rev-vdW-DF2": 0.896, "LDA": 0.851, "HSE06": 1.427}, {"member": "+0.4 V/nm", "r²SCAN+rVV10": 1.066, "rev-vdW-DF2": 0.892, "LDA": 0.848}, {"member": "+1 V/nm", "r²SCAN+rVV10": 1.006, "rev-vdW-DF2": 0.876, "LDA": 0.836}, {"member": "+2 V/nm", "r²SCAN+rVV10": 0.853, "rev-vdW-DF2": 0.824, "LDA": 0.796, "HSE06": 1.162}], "agreement": {"margin": 0.003, "all methods": {"on_each_member's_sign": {"agree": 7, "disagree": 0}, "on_each_pair's_order": {"agree": 16, "disagree": 0, "too_close_to_tell": 5}}, "rev-vdW-DF2 against r²SCAN+rVV10": {"on_each_member's_sign": {"agree": 7, "disagree": 0}, "on_each_pair's_order": {"agree": 18, "disagree": 0, "too_close_to_tell": 3}, "mean_difference": -0.122, "mean_absolute_difference_as_percent_of_the_mean_size": 12.3, "mean_absolute_difference_in_changes_between_members_as_percent_of_their_mean_size": 69.1}, "LDA against r²SCAN+rVV10": {"on_each_member's_sign": {"agree": 7, "disagree": 0}, "on_each_pair's_order": {"agree": 16, "disagree": 0, "too_close_to_tell": 5}, "mean_difference": -0.161, "mean_absolute_difference_as_percent_of_the_mean_size": 16.2, "mean_absolute_difference_in_changes_between_members_as_percent_of_their_mean_size": 76.4}, "HSE06 against r²SCAN+rVV10": {"on_each_member's_sign": {"agree": 3, "disagree": 0}, "on_each_pair's_order": {"agree": 2, "disagree": 0, "too_close_to_tell": 1}, "mean_difference": 0.32, "mean_absolute_difference_as_percent_of_the_mean_size": 34.3, "mean_absolute_difference_in_changes_between_members_as_percent_of_their_mean_size": 13.2}}}]}